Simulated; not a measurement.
{"material": "I4/mmm Tb₂O₂Te(103) on R-3m KErS₂(10-14)", "family": "junctions of semiconductors and insulators", "design": {"substrate": "KErS2", "film": "Tb2O2Te", "fit": 1}, "method": "One abrupt interface between two stoichiometric slabs in vacuum, at 0 K, with the film strained to the substrate. Indices are on the axes of each space group's standard setting. Each crystal was relaxed beforehand in r²SCAN+rVV10 in VASP. The learned potential PET-MAD ranked its faces and endings, and with D3 chose the arrangement, and but for magnetic metals and some other magnets set the film's thinning and inner displacements and each slab's far face, which DFT holds as they are. r²SCAN+rVV10 in our DFT code (PAW, 480 eV, dipole correction) relaxed up to 6 Å on each side of the interface, and the same atoms of each slab alone, for up to three pairs of endings. The values are those of the pair with the highest work of separation less the cost of its two cuts, which is the potential's less what the bare slabs gain in DFT. Band edges are those of the unstrained bulk crystals in HSE06, plus any spin–orbit shift from r²SCAN in VASP, lined up by the atoms' potentials in each slab's middle, and followed to the interface along any field there.", "check_against_measurements": {"summary": "The valence offsets were compared with published measurements on 103 pairs, whatever face was measured, and the conduction offsets on 40, many of them derived from measured gaps. They were 0.91 and 0.93 eV off (root mean square). Half of the valence offsets were within 0.38 eV, but 19 missed by over 1 eV, and the worst by 3.9 eV. Sorted afterwards, those with a face that is said to be made neutral by a partly filled plane, or with a warning of a field, did no better than predicting no change, and those with a gap of over 6 eV were about 1.2 eV off. The work and the dipole are unchecked. About a fifth of the library was added after this comparison: most of its magnets, ordered alloys and semimetals, every crystal of over 24 atoms, and those with Pr, Nd or a noble gas.", "properties": {"valence offset": {"bar": "missed, with a mean error in a change of 0.92 eV, against a bar of 0.35 and 1.76 for predicting no change", "least_change_taken_as_resolved": "0.95 eV"}, "conduction offset": {"bar": "missed, with a mean error in a change of 0.70 eV, against a bar of 0.35 and 1.42 for predicting no change", "least_change_taken_as_resolved": "0.95 eV"}}}, "known_limit": "Where our DFT code holds a lanthanide's 4f shell in the core, it uses pslibrary's PAW files with an added f projector. That projector was set by agreement with VASP, so a repeat in VASP isn't wholly independent.", "warnings": ["The 4f electrons of Tb and Er are held in the core, as for a trivalent atom, by pslibrary's PAW files with an added f projector that was set by agreement with VASP.", "Nothing tests how far the two crystals would react in time, or whether this interface could be grown. Other faces, endings or oxygen contents can give very different values."], "substrate": {"formula": "KErS2", "space_group": "R-3m", "lattice_lengths_A": [3.98, 3.98, 21.797], "face": "(10-14)", "cells_in_the_ending": 1, "outer_planes_before_relaxing": "KErS, S at 0.4 Å, KErS at 3.0 Å", "on_the_relaxed_bare_face": "each element's outermost atom lies at a depth of 0.0 Å for K, 0.0 Å for S and 0.4 Å for Er", "hse06_gap_eV": 3.2, "r2scan_rvv10_gap_without_spin_orbit_coupling_eV": 2.67, "spin_orbit_coupling_included": true, "bare_ionisation_energy_eV": 5.35, "bare_electron_affinity_eV": 2.15}, "film": {"formula": "Tb2O2Te", "space_group": "I4/mmm", "lattice_lengths_A": [3.917, 3.917, 12.436], "face": "(103)", "cells_in_the_ending": 1, "outer_planes_before_relaxing": "O, Tb₂Te at 0.7 Å, O at 1.4 Å, O at 2.8 Å", "on_the_relaxed_bare_face": "each element's outermost atom lies at a depth of 0.0 Å for O, 0.6 Å for Te and 0.7 Å for Tb", "note": "The lattice lengths are the unstrained crystal's, and the bare levels the strained film's.", "hse06_gap_eV": 1.76, "r2scan_rvv10_gap_without_spin_orbit_coupling_eV": 1.54, "spin_orbit_coupling_included": true, "bare_ionisation_energy_eV": 4.6, "bare_electron_affinity_eV": 2.84}, "fit": "2 cells of Tb₂O₂Te(103) on 2 of KErS₂(10-14), with [010] along [1-210], in 68.4 Å² and 136 atoms; the film is strained by +1.6% and +0.5% in the plane and −0.7% along its normal", "values": {"valence_offset_eV": 1.42, "conduction_offset_eV": -0.01, "work_of_separation_J_per_m2": 1.24, "shortest_distance_across_A": 2.2, "interface_dipole_eV": 0.67, "alignment": "between types I and II, as the two conduction edges are nearly level"}, "standard_errors": {}, "definitions": {"valence_offset_eV": "The film's valence edge less the substrate's.", "conduction_offset_eV": "The film's conduction edge less the substrate's.", "work_of_separation_J_per_m2": "The energy to part the interface into two relaxed slabs, with the film still strained.", "shortest_distance_across_A": "The shortest distance between an atom of the substrate and one of the film.", "interface_dipole_eV": "How far joining raises the film's levels against the substrate's, from where a common vacuum level puts them."}, "search": ["the learned potential PET-MAD, with D3's dispersion, relaxed 32 placings, and has a work of separation of 1.17 J/m² for this one", "KErS₂ ends, before relaxing and in one cell of its face, in KErS, S at 0.4 Å, KErS at 3.0 Å", "Tb₂O₂Te ends, before relaxing and in one cell of its face, in O, Tb₂Te at 0.7 Å, O at 1.4 Å, O at 2.8 Å", "the potential has no spin, and was given Y in place of Er and Y in place of Tb"], "other_endings": [], "bonding": "shortest distance across 2.20 Å (O–Er, the film's atom first); contacts within 1.17 times their covalent radii and 0.7 Å of both atoms' shortest: O–Er 2.9 per nm² at 2.20 Å, Tb–S 5.8 per nm² at 3.04–3.14 Å, Te–K 5.8 per nm² at 3.33–3.99 Å", "structure": {"cell_A": [[3.98, 0.0, 0.0], [0.0, 17.194, 0.0], [0.0, 0.0, 56.0]], "symbols": "S K Er S S K Er S S K Er S S K Er S S K Er S S K Er S S K Er S S K Er S S K Er S S K Er S S K Er S S K Er S S K Er S S K Er S O Tb Te Tb O O Tb Te Tb O O Tb Te Tb O O Tb Te Tb O O Tb Te Tb O O Tb Te Tb O O Tb Te Tb O O Tb Te Tb O O Tb Te Tb O O Tb Te Tb O O Tb Te Tb O O Tb Te Tb O O Tb Te Tb O O Tb Te Tb O O Tb Te Tb O O Tb Te Tb O", "substrate_atoms": 56, "positions_from_the_learned_potential_A": [[1.99, 8.5, 7.45], [0.01, 6.03, 7.45], [0.0, 1.64, 7.84], [1.99, 3.56, 7.8], [0.0, 1.76, 10.49], [1.99, 7.91, 10.56], [1.99, 3.68, 10.56], [3.98, 5.53, 10.73], [1.99, 3.67, 13.34], [0.0, 1.23, 13.52], [0.0, 5.53, 13.52], [1.99, 7.38, 13.71], [0.0, 5.51, 16.25], [1.99, 3.07, 16.44], [1.99, 7.37, 16.44], [0.0, 0.63, 16.62], [1.99, 7.36, 19.16], [0.0, 4.91, 19.35], [0.0, 0.61, 19.35], [1.99, 2.47, 19.54], [0.05, 0.62, 22.14], [2.02, 6.81, 22.34], [2.07, 2.49, 22.28], [0.09, 4.38, 22.4], [2.2, 2.54, 25.07], [3.98, 0.14, 25.3], [0.23, 4.38, 25.15], [2.18, 6.21, 25.57], [1.99, 17.09, 7.45], [0.01, 14.63, 7.45], [0.0, 10.24, 7.84], [1.99, 12.16, 7.8], [0.0, 10.36, 10.49], [1.99, 16.51, 10.56], [1.99, 12.28, 10.56], [3.98, 14.13, 10.73], [1.99, 12.27, 13.34], [0.0, 9.83, 13.52], [0.0, 14.12, 13.52], [1.99, 15.98, 13.71], [0.0, 14.11, 16.25], [1.99, 11.67, 16.44], [1.99, 15.97, 16.44], [0.0, 9.22, 16.62], [1.99, 15.95, 19.16], [0.0, 13.51, 19.35], [0.0, 9.21, 19.35], [1.99, 11.07, 19.54], [3.93, 9.21, 22.14], [1.96, 15.41, 22.33], [1.91, 11.09, 22.28], [3.89, 12.98, 22.4], [1.79, 11.14, 25.07], [0.01, 8.74, 25.29], [3.76, 12.98, 25.15], [1.8, 14.81, 25.58], [2.99, 6.99, 48.55], [2.99, 4.88, 47.81], [1.0, 2.17, 47.95], [1.0, 7.75, 47.86], [1.0, 5.68, 47.16], [2.99, 4.41, 45.7], [2.99, 2.24, 45.17], [2.99, 8.03, 45.13], [1.0, 5.14, 44.96], [1.0, 3.01, 44.38], [2.99, 1.67, 43.0], [1.0, 8.15, 42.35], [2.99, 5.29, 42.3], [1.0, 2.42, 42.24], [2.99, 8.9, 41.59], [1.0, 7.56, 40.17], [1.0, 5.45, 39.52], [2.99, 2.58, 39.47], [2.99, 8.31, 39.41], [2.99, 6.19, 38.76], [1.0, 4.86, 37.34], [1.0, 2.74, 36.69], [1.0, 8.48, 36.64], [2.99, 5.61, 36.58], [2.99, 3.49, 35.93], [1.0, 2.16, 34.52], [2.99, 8.64, 33.87], [1.0, 5.77, 33.81], [2.99, 2.9, 33.76], [2.99, 0.78, 33.11], [2.85, 8.04, 31.72], [2.71, 5.91, 31.05], [0.54, 3.12, 30.89], [0.84, 8.79, 30.96], [0.71, 6.65, 30.33], [2.58, 5.39, 28.85], [2.44, 3.34, 28.13], [1.47, 0.3, 28.29], [0.61, 6.25, 28.18], [0.44, 4.05, 27.36], [1.0, 15.59, 48.55], [1.0, 13.48, 47.81], [2.99, 10.77, 47.95], [2.99, 16.35, 47.86], [2.99, 14.28, 47.16], [1.0, 13.01, 45.7], [1.0, 10.83, 45.17], [1.0, 16.62, 45.13], [2.99, 13.73, 44.96], [2.99, 11.6, 44.38], [1.0, 10.27, 43.0], [2.99, 16.75, 42.35], [1.0, 13.88, 42.3], [2.99, 11.01, 42.24], [1.0, 0.3, 41.59], [2.99, 16.16, 40.17], [2.99, 14.04, 39.52], [1.0, 11.18, 39.47], [1.0, 16.91, 39.41], [1.0, 14.79, 38.76], [2.99, 13.46, 37.34], [2.99, 11.34, 36.69], [2.99, 17.07, 36.64], [1.0, 14.2, 36.58], [1.0, 12.09, 35.93], [2.99, 10.75, 34.52], [1.0, 0.04, 33.87], [2.99, 14.37, 33.81], [1.0, 11.5, 33.76], [1.0, 9.38, 33.11], [1.14, 16.63, 31.73], [1.27, 14.5, 31.05], [3.43, 11.71, 30.89], [3.15, 0.19, 30.96], [3.27, 15.25, 30.34], [1.41, 13.99, 28.86], [1.55, 11.93, 28.12], [2.51, 8.9, 28.28], [3.38, 14.85, 28.18], [3.54, 12.65, 27.36]], "relaxed_positions_A": [[1.99, 8.5, 7.45], [0.01, 6.03, 7.45], [0.0, 1.64, 7.84], [1.99, 3.56, 7.8], [0.0, 1.76, 10.49], [1.99, 7.91, 10.56], [1.99, 3.68, 10.56], [3.98, 5.53, 10.73], [1.99, 3.67, 13.34], [0.0, 1.23, 13.52], [0.0, 5.53, 13.52], [1.99, 7.38, 13.71], [0.0, 5.51, 16.25], [1.99, 3.07, 16.44], [1.99, 7.37, 16.44], [0.0, 0.63, 16.62], [1.99, 7.36, 19.16], [0.0, 4.91, 19.35], [0.0, 0.61, 19.35], [1.99, 2.47, 19.54], [0.06, 0.64, 22.1], [2.02, 6.8, 22.32], [2.08, 2.49, 22.25], [0.1, 4.35, 22.39], [2.21, 2.54, 25.02], [3.97, 0.13, 25.24], [0.25, 4.36, 25.11], [2.19, 6.18, 25.51], [1.99, 17.09, 7.45], [0.01, 14.63, 7.45], [0.0, 10.24, 7.84], [1.99, 12.16, 7.8], [0.0, 10.36, 10.49], [1.99, 16.51, 10.56], [1.99, 12.28, 10.56], [3.98, 14.13, 10.73], [1.99, 12.27, 13.34], [0.0, 9.83, 13.52], [0.0, 14.12, 13.52], [1.99, 15.98, 13.71], [0.0, 14.11, 16.25], [1.99, 11.67, 16.44], [1.99, 15.97, 16.44], [0.0, 9.22, 16.62], [1.99, 15.95, 19.16], [0.0, 13.51, 19.35], [0.0, 9.21, 19.35], [1.99, 11.07, 19.54], [3.92, 9.24, 22.1], [1.96, 15.4, 22.32], [1.9, 11.09, 22.25], [3.88, 12.94, 22.39], [1.77, 11.14, 25.02], [0.01, 8.72, 25.24], [3.74, 12.96, 25.11], [1.79, 14.78, 25.51], [2.99, 6.97, 48.54], [2.99, 4.87, 47.8], [1.0, 2.16, 47.93], [0.99, 7.73, 47.85], [1.0, 5.67, 47.15], [2.99, 4.39, 45.69], [2.99, 2.22, 45.16], [2.99, 8.01, 45.12], [1.0, 5.12, 44.95], [1.0, 2.99, 44.37], [2.99, 1.65, 42.98], [1.0, 8.13, 42.34], [2.99, 5.27, 42.28], [1.0, 2.4, 42.22], [2.99, 8.88, 41.57], [1.0, 7.55, 40.16], [1.0, 5.43, 39.51], [2.99, 2.57, 39.46], [2.99, 8.29, 39.4], [2.99, 6.18, 38.75], [1.0, 4.84, 37.33], [1.0, 2.73, 36.68], [1.0, 8.46, 36.63], [2.99, 5.59, 36.57], [2.99, 3.47, 35.92], [1.0, 2.14, 34.5], [2.99, 8.62, 33.86], [1.0, 5.76, 33.8], [2.99, 2.89, 33.74], [2.99, 0.77, 33.09], [2.85, 8.02, 31.7], [2.71, 5.88, 31.01], [0.47, 3.12, 30.83], [0.84, 8.78, 30.92], [0.72, 6.64, 30.29], [2.58, 5.36, 28.8], [2.45, 3.29, 28.06], [1.39, 0.3, 28.26], [0.62, 6.23, 28.12], [0.45, 4.04, 27.28], [1.0, 15.57, 48.54], [1.0, 13.46, 47.8], [2.99, 10.75, 47.93], [2.98, 16.33, 47.85], [2.99, 14.26, 47.15], [1.0, 12.99, 45.69], [1.0, 10.82, 45.16], [1.0, 16.61, 45.12], [2.99, 13.72, 44.95], [2.99, 11.59, 44.37], [1.0, 10.25, 42.98], [2.99, 16.73, 42.34], [1.0, 13.87, 42.28], [2.99, 11.0, 42.22], [1.0, 0.28, 41.57], [2.99, 16.14, 40.16], [2.99, 14.03, 39.51], [1.0, 11.17, 39.46], [1.0, 16.89, 39.4], [1.0, 14.77, 38.75], [2.99, 13.44, 37.33], [2.99, 11.32, 36.68], [2.99, 17.06, 36.63], [1.0, 14.19, 36.57], [1.0, 12.07, 35.92], [2.99, 10.74, 34.5], [1.0, 0.02, 33.86], [2.99, 14.36, 33.8], [1.0, 11.48, 33.74], [1.0, 9.37, 33.09], [1.14, 16.62, 31.7], [1.28, 14.48, 31.01], [3.51, 11.72, 30.83], [3.15, 0.19, 30.92], [3.27, 15.23, 30.29], [1.41, 13.96, 28.8], [1.53, 11.89, 28.06], [2.6, 8.9, 28.26], [3.37, 14.83, 28.12], [3.53, 12.64, 27.28]], "largest_force_eV_per_A": 0.024}, "run_times": ["structure search with the learned potential PET-MAD and D3 (136 atoms): 130 s on 16 vCPUs (AMD EPYC).", "r²SCAN+rVV10 potentials and edges of a bulk crystal in our DFT code, 2 runs (4 to 5 atoms): 4 to 7 s each on 16 vCPUs (AMD EPYC).", "HSE06 band edges of a bulk crystal in our DFT code, 2 runs (4 to 5 atoms): 20 to 41 s each on 16 vCPUs (AMD EPYC).", "r²SCAN+rVV10 relaxation of a slab in our DFT code, 3 runs (56 to 136 atoms): 85 to 831 s each on 16 vCPUs (AMD EPYC, Intel Xeon).", "r²SCAN+rVV10 single point of a slab in our DFT code, 3 runs (56 to 136 atoms): 37 to 219 s each on 16 vCPUs (Intel Xeon)."]}